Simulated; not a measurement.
{"property": "nucleation of a metal on a surface: a small cluster, flat against heaped", "metal": "Ta", "atoms": 6, "substrate": "Pt(111)", "series": ["Ta clusters on Pt(111), by the number of atoms", "Clusters of 6 atoms on Pt(111), by the metal", "Clusters of 6 Ta atoms, by the substrate"], "slab": "The slab was cut from the bulk crystal, and its lowest 32 atoms are held. Its cell has 64 atoms.", "method": "Plane-wave PAW DFT, with a dipole correction, a 3×3 k-mesh and 0.15 eV of Gaussian smearing, from which the energies are extrapolated to none. r²SCAN+rVV10 (cutoff 570 eV) chose the structures. RPBE (420 eV) and PBEsol (420 eV) relaxed those again wherever they give a value, with no wider search. Each of these has its own lattice constant. In the DFT code each final energy had a search for lower electronic states with collinear spins, which doesn't try every magnetic order. There is no spin–orbit, zero-point or thermal term, and no vibrations were calculated. The free atom is in each method's lowest state, which needn't be the real atom's.", "search": "The learned potentials PET-MAD-S v1.6.0 and PET-OMat-S v1.0.0 (with D3) relaxed 240 random, grown and altered starts, and any that split or came within 4.3 Å of its periodic image was dropped. r²SCAN+rVV10 at 450 eV on a 2×2 k-mesh shifted off Γ began to relax 21 of their low structures, and went on with 7, of which 4 had the full settings. A potential also chose some of the relaxations' steps, but every structure here ends on DFT's own forces (at most 0.06 eV/Å, or 0.08 in the other relaxed methods).", "definitions": "A cluster is heaped if an atom sits on top of others, or stands over 1.2 Å above one and clearly further from the slab, so an upright one counts. Any other is called flat, and can be tilted, puckered or even three-dimensional. Either may be a saddle. One under which a bond of the slab has parted counts apart, as reacted. Reactions, alloying and defects weren't searched for. But for their difference, the energies are of the lower of flat and heaped, and a positive binding is a gain.", "known_errors": "This method missed our own marks against measurements. In r²SCAN+rVV10, dimers' binding on metals had a median error of 47% (0.09 eV; always guessing the measured median gives 34%), too strong in 6 of 14, with the right sign in 10 of 11 changes over 0.1 eV. Lone atoms' binding, nearly all on metals, had a median error of 26% (0.53 eV; always guessing the measured median gives 15%), too strong in 21 of 26, with the right sign in 48 of 62 changes over 0.1 eV. Whether the flat cluster of six is the lower gave the observed wetting in 50 of 59 pairs, and wrongly said 'wets' in 9 and 'does not wet' in 0, while guessing that metals alone are wetted gets 50. No nitride, silica or passivated face was among these. A search of twice the effort from another seed, on 25 random pairs of this sort, ended over 0.1 eV lower for 8 of 129 structures and as much higher for 1 (by at most 1.2 eV, or 11% of that one's binding against free atoms). It found 6 forms that the first hadn't, and missed 3. With a denser mesh (and a metal one layer thicker) or a wider sheet, the binding per atom of 12 clusters of four against free atoms moved by at most 0.09 eV (2%). Heaped less flat moved by at most 0.11 eV (10% of its mean size), but for one case whose new search missed the lowest heap, by 2.0 eV.", "doubts": ["Some of these results are doubtful; see the notes after them."], "energies_eV": {"heaped less flat, for the whole cluster (positive if flat is lower)": {"r²SCAN+rVV10": 0.4, "RPBE": 0.29, "PBEsol": 0.37}, "binding per atom, against lone adatoms": {"r²SCAN+rVV10": -0.48, "RPBE": -0.49, "PBEsol": -0.35}, "binding of the last atom, against a lone adatom": {"r²SCAN+rVV10": -0.46, "RPBE": -0.47, "PBEsol": -0.34}, "energy per atom over the bulk metal": {"r²SCAN+rVV10": 0.47, "RPBE": 0.51, "PBEsol": 0.56}, "binding per atom, against free atoms": {"r²SCAN+rVV10": 7.84, "RPBE": 6.96, "PBEsol": 8.37}, "binding against two clusters, of 4 and 2 atoms": {"r²SCAN+rVV10": 0.13, "RPBE": 0.04, "PBEsol": 0.28}, "binding against two clusters, of 3 and 3 atoms": {"r²SCAN+rVV10": 0.37, "RPBE": 0.43, "PBEsol": 0.62}}, "agreement_on_the_sign": {"heaped less flat, for the whole cluster (positive if flat is lower)": "all 3 methods agree", "binding per atom, against lone adatoms": "all 3 methods agree"}, "reacted_over_the_lowest_intact_in_r²SCAN+rVV10_eV": -3.06, "structures_in_r²SCAN+rVV10": {"surface_cell_ang": [[11.1, 0.0], [5.55, 9.62]], "flat": {"shape": "planar", "raised_atoms": 0, "distances_between_neighbours_ang": [2.71, 2.71, 2.73, 2.81, 2.81, 2.82, 2.82, 2.82, 2.82], "each_atom's_nearest_in_the_slab_ang": ["Pt 2.68, Pt 2.68, Pt 2.69", "Pt 2.68, Pt 2.69, Pt 2.69", "Pt 2.68, Pt 2.69, Pt 2.70", "Pt 2.47, Pt 2.48, Pt 2.50", "Pt 2.47, Pt 2.48, Pt 2.50", "Pt 2.47, Pt 2.49, Pt 2.49"], "heights_over_the_clean_slab's_highest_atom_but_H_ang": [2.22, 2.22, 2.22, 1.95, 1.95, 1.95], "largest_move_of_a_slab_atom_but_H_ang": 0.15, "bader_charge_e": 4.83, "atoms'_Hirshfeld_moments_muB": [0.5, -0.5, 0.0, 0.0, 0.0, 0.0], "moment_of_the_cell_muB": 0.0, "work_function_eV": 4.13, "binding_within_the_cluster_lifted_off_and_frozen_eV": 19.91, "binding_of_that_frozen_cluster_to_the_slab_eV": 27.11, "distance_to_its_periodic_image_ang": 5.5, "atoms_from_its_middle_ang": ["Ta 1.36 -0.79 0.13", "Ta -1.36 -0.79 0.13", "Ta 0.00 1.56 0.14", "Ta 2.79 1.63 -0.13", "Ta -2.79 1.63 -0.13", "Ta 0.01 -3.24 -0.13"], "nearest_slab_atoms_ang": ["Pt -4.22 2.43 -1.98", "Pt 4.22 2.43 -1.98", "Pt 0.00 -4.88 -1.98", "Pt 1.38 2.49 -1.98", "Pt -1.38 2.49 -1.98", "Pt 1.48 -2.45 -1.98", "Pt -1.47 -2.45 -1.97", "Pt -2.86 -0.05 -1.98", "Pt 2.86 -0.05 -1.98", "Pt 0.00 -0.01 -2.04"]}, "heaped": {"shape": "three-dimensional", "raised_atoms": 1, "distances_between_neighbours_ang": [2.61, 2.68, 2.68, 2.77, 2.78, 2.88, 2.89, 2.89, 2.92, 2.92], "each_atom's_nearest_in_the_slab_ang": ["Pt 2.45, Pt 2.60, Pt 2.61", "Pt 2.45, Pt 2.60, Pt 2.61", "Pt 2.48, Pt 2.58, Pt 2.60", "Pt 3.12", "Pt 2.48, Pt 2.58, Pt 2.59", "Pt 2.52, Pt 2.64, Pt 2.64"], "heights_over_the_clean_slab's_highest_atom_but_H_ang": [2.03, 2.03, 2.01, 3.14, 2.01, 2.03], "largest_move_of_a_slab_atom_but_H_ang": 0.29, "bader_charge_e": 4.44, "atoms'_Hirshfeld_moments_muB": [0.0, 0.0, 0.0, 0.0, 0.0, 0.0], "moment_of_the_cell_muB": 0.0, "work_function_eV": 3.77, "binding_within_the_cluster_lifted_off_and_frozen_eV": 21.7, "binding_of_that_frozen_cluster_to_the_slab_eV": 24.92, "distance_to_its_periodic_image_ang": 6.3, "atoms_from_its_middle_ang": ["Ta 0.98 2.24 -0.18", "Ta 2.43 -0.26 -0.18", "Ta -1.89 1.70 -0.20", "Ta 0.00 0.00 0.93", "Ta 0.54 -2.48 -0.20", "Ta -2.05 -1.19 -0.18"], "nearest_slab_atoms_ang": ["Pt 2.30 2.94 -2.12", "Pt 3.70 0.50 -2.12", "Pt -0.69 -2.00 -2.29", "Pt -2.07 0.39 -2.29", "Pt -3.48 -2.02 -2.08", "Pt -3.39 2.88 -1.93", "Pt 0.80 -4.39 -1.92", "Pt 2.23 -2.01 -2.10", "Pt -0.62 2.93 -2.10", "Pt 0.77 0.44 -2.06"]}, "reacted": {"shape": "three-dimensional", "distances_between_neighbours_ang": [2.54, 2.7, 2.73, 2.77, 2.91, 2.93, 2.95, 3.12], "each_atom's_nearest_in_the_slab_ang": ["Pt 2.59, Pt 2.59, Pt 2.71, Pt 2.71", "Pt 2.64, Pt 2.64, Pt 2.65, Pt 2.66, Pt 2.72, Pt 2.74", "Pt 2.84, Pt 2.84", "Pt 2.44, Pt 2.51, Pt 2.61", "Pt 2.55, Pt 2.58, Pt 2.64", "Pt 2.45, Pt 2.47, Pt 2.57, Pt 2.60"], "heights_over_the_clean_slab's_highest_atom_but_H_ang": [2.13, -0.06, 2.44, 1.91, 2.1, 2.0], "slab_bonds_parted": {"Pt–Pt": 11}, "largest_move_of_a_slab_atom_but_H_ang": 2.9, "bader_charge_e": 6.1, "atoms'_Hirshfeld_moments_muB": [0.1, 0.0, 0.3, -0.1, 0.6, 0.4], "moment_of_the_cell_muB": 0.8, "work_function_eV": 4.13, "distance_to_its_periodic_image_ang": 5.3, "atoms_from_its_middle_ang": ["Ta 0.22 1.55 0.38", "Ta -1.10 -2.63 -1.81", "Ta -1.16 -0.76 0.69", "Ta -2.68 1.21 0.15", "Ta 1.54 -0.89 0.35", "Ta 3.17 1.52 0.25"], "nearest_slab_atoms_ang": ["Pt -2.54 -0.30 -1.75", "Pt 1.85 3.54 0.64", "Pt 4.53 2.33 -1.65", "Pt -3.93 2.35 -1.70", "Pt 0.24 -0.17 -1.72", "Pt 3.15 -0.23 -1.64", "Pt 1.67 -2.59 -1.58", "Pt -1.17 2.35 -1.65", "Pt 1.71 2.26 -1.78", "Pt -2.43 -4.90 -1.54", "Pt 0.28 -4.87 -1.64", "Pt -2.47 -3.37 -3.95", "Pt 0.29 -3.35 -3.96", "Pt -1.10 -0.99 -3.99", "Pt -3.84 -2.61 -1.63", "Pt -5.23 -0.12 -1.47"]}}, "lone_adatom": {"binding_against_the_free_atom_eV": {"r²SCAN+rVV10": 8.31, "RPBE": 7.46, "PBEsol": 8.72}, "in_r²SCAN+rVV10": {"each_atom's_nearest_in_the_slab_ang": ["Pt 2.36, Pt 2.36, Pt 2.36"], "heights_over_the_clean_slab's_highest_atom_but_H_ang": [1.66], "largest_move_of_a_slab_atom_but_H_ang": 0.25, "bader_charge_e": 1.44, "atoms'_Hirshfeld_moments_muB": [0.0], "moment_of_the_cell_muB": 0.0, "work_function_eV": 4.64}}, "free_atom's_unpaired_electrons": {"r²SCAN+rVV10": 3.0, "RPBE": 3.0, "PBEsol": 3.0}, "bulk_metal_cohesive_energy_eV": {"r²SCAN+rVV10": 8.3, "RPBE": 7.48, "PBEsol": 8.93}, "clean_slab_in_r²SCAN+rVV10": {"work_function_eV": 5.83}, "other_runs": "Those of the lone adatom, the clean slab and the other references are in this pair's record of two atoms, and each smaller cluster's in its own.", "notes_on_the_results": {"doubts": ["With 6 Ta a learned potential gave a lower structure that came too near its periodic image, such as an endless chain, so a larger cell may hold a lower and longer shape.", "With 3, 4, 5 and 6 Ta a reacted structure lies lower in r²SCAN+rVV10, so the intact ones that the energies use are only metastable.", "The program questioned the state or energy of the lone adatom in r²SCAN+rVV10 (unconfirmed_nonmagnetic_state), the flat cluster of 5 in r²SCAN+rVV10 (unconfirmed_state), the heaped cluster of 5 in r²SCAN+rVV10 (unconfirmed_state), the flat cluster in r²SCAN+rVV10 (unconfirmed_state), the heaped cluster in r²SCAN+rVV10 (unconfirmed_nonmagnetic_state) and the clean slab in r²SCAN+rVV10 (unconfirmed_nonmagnetic_state)."]}, "run_times": ["search for a cluster's structures on the learned potential PET-MAD-S v1.6.0 (70 atoms): 535 s on 8 vCPUs (AMD EPYC).", "search for a cluster's structures on the learned potential PET-OMat-S v1.0.0 (70 atoms): 430 s on 8 vCPUs (AMD EPYC).", "r²SCAN+rVV10 points of a first look at a cluster (first steps chosen on PET-MAD-S v1.6.0, corrected to them), in the DFT code, 12 runs (70 atoms): 108 to 237 s each on 8 vCPUs (AMD EPYC, AMD EPYC 9755, Intel Xeon).", "r²SCAN+rVV10 points of a first look at a cluster (first steps chosen on PET-OMat-S v1.0.0, corrected to them), in the DFT code, 9 runs (70 atoms): 113 to 242 s each on 8 vCPUs (AMD EPYC, AMD EPYC 9755, Intel Xeon).", "r²SCAN+rVV10 points that relax a cluster (first steps chosen on PET-OMat-S v1.0.0, corrected to them), in the DFT code, 3 runs (70 atoms): 325 to 901 s each on 8 vCPUs (AMD EPYC 9755, Intel Xeon).", "r²SCAN+rVV10 points that relax a cluster (first steps chosen on PET-MAD-S v1.6.0, corrected to them), in the DFT code (70 atoms): 237 s on 8 vCPUs (AMD EPYC 9755).", "r²SCAN+rVV10 points that relax a cluster, with the search for lower states (first steps chosen on PET-OMat-S v1.0.0, corrected to them), in the DFT code, 4 runs (70 atoms): 2,621 to 10,937 s each on 16 vCPUs (AMD EPYC, AMD EPYC 9755, Intel Xeon).", "r²SCAN+rVV10 points that relax a cluster, with the search for lower states, in the DFT code (70 atoms): 3,637 s on 16 vCPUs (AMD EPYC).", "RPBE points that relax a cluster, with the search for lower states (first steps chosen on PET-OMat-S v1.0.0, corrected to them), in the DFT code, 2 runs (70 atoms): 459 to 652 s each on 16 vCPUs (AMD EPYC, Intel Xeon).", "PBEsol points that relax a cluster, with the search for lower states (first steps chosen on PET-OMat-S v1.0.0, corrected to them), in the DFT code, 2 runs (70 atoms): 466 to 721 s each on 16 vCPUs (AMD EPYC, Intel Xeon).", "r²SCAN+rVV10 single points of a cluster lifted off its slab, with the search for lower states, in the DFT code, 2 runs (6 atoms): 801 to 815 s each on 8 vCPUs (AMD EPYC, AMD EPYC 9755)."]}